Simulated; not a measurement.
{"formula": "Na2HfGe2O7", "space_group": "P-1", "property": "band gap", "method": {"name": "HSE06, without phonons or spin–orbit coupling, but for the values that name the coupling", "program": "dft", "known_error": "In our tests on crystals other than halides to which it gave 4 to 6 eV, HSE06 missed 14 measured band gaps by 0.4 eV on average, nearly always too narrow, and 28 edges of absorption by as much, either way."}, "notes": ["The change that spin–orbit coupling makes to the gap is from HSE06 made self-consistent with it."], "structure": {"cell": {"a": 5.617, "b": 6.638, "c": 9.124, "alpha": 70.24, "beta": 89.11, "gamma": 87.36}, "sites": [["Na", "2i", 0.2269, 0.4085, 0.1193], ["Na", "2i", 0.2697, 0.157, 0.5048], ["Hf", "2i", 0.2673, 0.8014, 0.2773], ["Ge", "2i", 0.1988, 0.5521, 0.6644], ["Ge", "2i", 0.2752, 0.8553, 0.8563], ["O", "2i", 0.0459, 0.0206, 0.7521], ["O", "2i", 0.1022, 0.506, 0.3406], ["O", "2i", 0.2165, 0.5935, 0.8494], ["O", "2i", 0.2519, 0.7903, 0.5133], ["O", "2i", 0.2784, 0.7982, 0.0553], ["O", "2i", 0.4041, 0.3496, 0.6697], ["O", "2i", 0.4453, 0.0884, 0.2303]], "relaxed_in": "r²SCAN", "starting_structure": "a guess, made by putting other elements into another crystal's structure, and relaxing or resizing it with learned potentials"}, "values": {"band_gap_eV": 5.59, "gap_type": "direct", "valence_top_at": "Γ", "conduction_bottom_at": "Γ", "least_direct_gap_eV": 5.59, "band_gap_with_spin_orbit_eV": 5.59, "least_direct_gap_with_spin_orbit_eV": 5.59}, "ground_state": {"method": "r²SCAN", "program": "dft", "energy_above_hull_meV_per_atom": 0, "band_gap_eV": 4.45, "band_gap_with_spin_orbit_eV": 4.46, "magnetic_order": "none"}, "run_times": {"this_property": ["HSE06 single point with band energies (24 atoms, 18 k-points, bands at 6 k-points): 44 s on 16 vCPUs (Intel Xeon).", "HSE06 single point (24 atoms, 18 k-points): 23 s on 16 vCPUs (Intel Xeon).", "HSE06+SOC single point (24 atoms, 18 k-points): 5.8 min on 16 vCPUs (Intel Xeon).", "Together these used 1.8 vCPU-hours."]}}